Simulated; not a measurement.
{"formula": "SrAl2(P2O7)2", "space_group": "P-1", "property": "lattice thermal conductivity", "of": {"temperature_K": 600}, "method": {"name": "the phonons' Boltzmann equation with three-phonon, four-phonon and isotope scattering, and wave-like tunnelling between branches, on forces from r²SCAN", "program": "The DFT code, phono3py 4.13 and FourPhonon 1.3, with our own scripts for the force constants", "known_error": "In our test of r²SCAN near 300 K on 44 crystals that are bonded in three dimensions, it lay typically 13% above single crystals' measured values and 50% above polycrystals', and one in ten was off by a factor of 2."}, "notes": ["The crystal is taken as perfectly ordered, and any mixing of its elements on one kind of site, as in a solid solution, would usually lower the conductivity, and greatly if their masses differ widely.", "The conductivity is a mean over directions, for the perfect lattice as it is at 0 K, whether or not that survives to this temperature.", "The force constants were fitted to the forces in 142 randomly displaced supercells, with Born charges found by perturbation theory with r²SCAN.", "The strongest bonds set the cubic forces' share, which says little of a loosely held atom.", "The carriers' medians are weighted by the heat that each mode carries, and that of the free path needn't be the product of the other two. These medians follow whichever modes still carry the heat, so more scattering can raise them.", "Branches are counted from the lowest at each wavevector.", "The phonons' mesh has 315 wavevectors, and a listed mode's share of the heat is that of all its equivalent wavevectors together. The modes nearest Γ also stand for the longer waves that the mesh misses, so their shares, and those of the lowest frequencies, depend on the mesh. The four-phonon rates are sampled at random, so the lifetime and share of a mode that is scattered mostly that way can be far off.", "Tunnelling between branches is in the conductivity, and is left out of the shares of the heat and of the medians.", "Wavevectors q are in the reciprocal axes of the conventional cell.", "The remaining notes are on the crystal's structure and ground state.", "The gap in r²SCAN is typically 20 to 30% too narrow, by our tests."], "values": {"conductivity_W_per_m_K": 2.5, "conductivity_by_axis_W_per_m_K": {"a": 2.9, "b": 2.8, "c": 1.9}, "principal_conductivities_W_per_m_K": [1.8, 2.8, 3.0], "isotopically_pure_conductivity_W_per_m_K": 2.5, "conductivity_in_100_nm_grains_W_per_m_K": 2.4, "conductivity_by_axis_within_one_100_nm_grain_W_per_m_K": {"a": 2.8, "b": 2.5, "c": 1.8}, "frequency_below_which_heat_is_carried_in_100_nm_grains_cm-1": {"50%": 145, "90%": 518}, "percent_of_heat_by_the_lowest_three_branches_in_100_nm_grains": 30, "lattice_thermal_diffusivity_mm2_per_s": 0.83, "isochoric_heat_capacity_MJ_per_m3_K": 3.07, "heat_carriers": {"median_free_path_nm": 2.5, "median_speed_km_per_s": 2.6, "median_lifetime_ps": 1.1, "percent_of_heat_capacity_that_carries_half_the_heat": 3.7}, "frequency_below_which_heat_is_carried_cm-1": {"50%": 131, "90%": 501}, "percent_of_heat_by_frequency_cm-1": {"0 to 100": 40, "100 to 200": 26, "200 to 300": 10, "300 to 400": 6, "400 to 500": 6, "500 to 600": 4, "600 to 700": 2, "over 700": 4}, "percent_of_heat_by_branch": {"1": 8, "2": 16, "3": 9, "4": 13, "5": 4, "6": 3, "7 to 63": 47}, "modes_that_carry_the_most_heat": [{"branch": 4, "at": "q = (0, 1/7, 0)", "equivalent_wavevectors": 2, "frequency_cm-1": 58, "speed_km_per_s": 8.0, "lifetime_ps": 6.5, "percent_of_heat": 4.0}, {"branch": 1, "at": "q = (1/9, 1/7, 0)", "equivalent_wavevectors": 2, "frequency_cm-1": 39, "speed_km_per_s": 4.7, "lifetime_ps": 10, "percent_of_heat": 2.5}, {"branch": 2, "at": "q = (1/9, 0, 0)", "equivalent_wavevectors": 2, "frequency_cm-1": 36, "speed_km_per_s": 4.5, "lifetime_ps": 8.8, "percent_of_heat": 2.0}, {"branch": 2, "at": "q = (0, 1/7, 0)", "equivalent_wavevectors": 2, "frequency_cm-1": 31, "speed_km_per_s": 4.7, "lifetime_ps": 9.5, "percent_of_heat": 1.9}, {"branch": 2, "at": "q = (0, 0, 1/5)", "equivalent_wavevectors": 2, "frequency_cm-1": 39, "speed_km_per_s": 5.0, "lifetime_ps": 4.7, "percent_of_heat": 1.5}, {"branch": 2, "at": "q = (0, 1/7, 1/5)", "equivalent_wavevectors": 2, "frequency_cm-1": 45, "speed_km_per_s": 4.4, "lifetime_ps": 7.5, "percent_of_heat": 1.5}, {"branch": 2, "at": "q = (1/9, 1/7, 0)", "equivalent_wavevectors": 2, "frequency_cm-1": 42, "speed_km_per_s": 4.3, "lifetime_ps": 6.7, "percent_of_heat": 1.3}, {"branch": 4, "at": "q = (0, 1/7, 1/5)", "equivalent_wavevectors": 2, "frequency_cm-1": 80, "speed_km_per_s": 6.6, "lifetime_ps": 2.8, "percent_of_heat": 1.2}], "heat_capacity_weighted_anharmonic_linewidth_percent_of_frequency": 3.2, "cubic_forces_at_classical_thermal_displacements_percent_of_harmonic": 17, "four_phonon_percent_of_heat_carrying_phonons_scattering": 15, "tunnelling_percent_of_conductivity": 30}, "structure": {"cell": {"a": 4.694, "b": 6.964, "c": 7.624, "alpha": 89.66, "beta": 87.01, "gamma": 74.29}, "sites": [["Sr", "1a", 0, 0, 0], ["Al", "1b", 0, 0, 0.5], ["Al", "1e", 0.5, 0.5, 0], ["P", "2i", 0.0257, 0.3796, 0.2474], ["P", "2i", 0.3875, 0.2333, 0.6946], ["O", "2i", 0.0937, 0.1845, 0.3436], ["O", "2i", 0.1407, 0.6434, 0.916], ["O", "2i", 0.1803, 0.0976, 0.6953], ["O", "2i", 0.1987, 0.451, 0.6364], ["O", "2i", 0.3023, 0.442, 0.2011], ["O", "2i", 0.358, 0.8205, 0.4378], ["O", "2i", 0.4762, 0.2502, 0.8851]], "relaxed_in": "r²SCAN", "starting_structure": "a guess, made by putting other elements into another crystal's structure, and relaxing or resizing it with learned potentials"}, "ground_state": {"method": "r²SCAN", "program": "dft", "energy_above_hull_meV_per_atom": 0, "magnetic_order": "none"}, "notes_on_the_results": {"notes": ["The direction of the lowest principal value lies 17° from c.", "The conductivity would be 15% higher without four-phonon scattering, and 1% lower in the relaxation-time approximation.", "Our own correction for the longest sound waves, which phono3py's mesh samples poorly, gives 7% of the conductivity.", "The grains' walls are taken to scatter every phonon. The conductivity in grains includes 0.76 W/(m K) of tunnelling, which was calculated again with the walls' scattering added to the modes' widths. The values by axis within one grain include tunnelling.", "Tunnelling isn't calculated again for the mean values without four-phonon scattering and with one isotope of each element, but is held at 0.76 W/(m K).", "By the fitted force constants, the lowest optical mode at Γ is 46 cm⁻¹, moving the atoms mostly along a, with 81% of its kinetic energy on Sr and 10% on O; and the lowest mode of the waves that double the cell, at q = (0, 1/2, 0), is 38 cm⁻¹, moving the atoms mostly along a, with 95% of its kinetic energy on Sr. Under 40 cm⁻¹ the fit can be off by tens of cm⁻¹, and can hide a weak instability. A mode can be low because its atoms are heavy, so these shares needn't show which atom is held most loosely.", "A separate calculation of its harmonic spectrum, by frozen waves, found no imaginary mode at its own wavevectors."]}, "run_times": {"this_property": ["Drawing of randomly displaced supercells: 5 s on 4 vCPUs (AMD EPYC).", "r²SCAN single point, 134 runs: from 5 s (84 atoms, 4 k-points) to 23 s (105 atoms, 6 k-points) on 16 vCPUs, summing to 22 min.", "r²SCAN single point, 12 runs: from 13 s (63 atoms, 4 k-points) to 17 s (84 atoms, 2 k-points) on 4 vCPUs (AMD EPYC), summing to 3.0 min.", "r²SCAN DFPT permittivity and Born charges with their ground state (21 atoms, 40 k-points, further k-points of its own for the field's response): 19 s on 16 vCPUs (AMD EPYC).", "phono3py and FourPhonon, phonon Boltzmann transport with three-phonon scattering and randomly sampled four-phonon processes, after a fit of force constants to given forces (21 atoms, 315 three-phonon q-points): 14 min on 16 vCPUs (Intel Xeon).", "Together these used 9.7 vCPU-hours."]}}